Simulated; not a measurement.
{"formula": "Nb3PdAu", "space_group": "I4mm", "property": "plasma frequency and Fermi velocity", "method": {"name": "r²SCAN", "program": "The DFT code and BoltzTraP2 26.3.1", "known_error": "In our tests on 28 metals, its plasma frequencies missed the measured ones by 13% in the median and were mostly too high, most of all in the magnets Fe and FeSn, at 1.7 and 2.6 times the measured."}, "notes": ["BoltzTraP2 interpolated the bands from 525 irreducible k-points. The sums over the Fermi surface are at 300 K, without spin–orbit coupling. The plasma frequency is Drude's, unscreened. All electrons are taken to have one mean free path λ, which isn't calculated. Correlations that make electrons heavier are left out."], "structure": {"cell": {"a": 3.352, "c": 15.334}, "sites": [["Nb", "2a", 0, 0, 0], ["Nb", "2a", 0, 0, 0.2051], ["Nb", "2a", 0, 0, 0.6007], ["Pd", "2a", 0, 0, 0.7979], ["Au", "2a", 0, 0, 0.3992]], "relaxed_in": "r²SCAN", "starting_structure": "a guess, made by putting other elements into another crystal's structure, and relaxing or resizing it with learned potentials"}, "values": {"plasma_frequency_eV": 4.08, "rms_fermi_velocity_1e5_m_per_s": 4.66, "resistivity_times_mean_free_path_1e-16_ohm_m2": 14.7, "lowest_plasma_frequency_eV": 3.0, "highest_plasma_frequency_eV": 4.53, "resistivity_times_mean_free_path_along_best_axis_1e-16_ohm_m2": 11.8, "resistivity_times_mean_free_path_along_worst_axis_1e-16_ohm_m2": 29.3}, "ground_state": {"method": "r²SCAN", "program": "dft", "energy_above_hull_meV_per_atom": 0, "magnetic_order": "none"}, "notes_on_the_results": {"notes": ["The plasma frequency is 4.53 eV in the ab plane and 3.00 along c, with a root mean square of 4.08. On their own k-mesh, these sums have 0.51 states per eV and atom at the Fermi level.", "The resistivity times λ is 11.8 × 10⁻¹⁶ Ω m² in the ab plane and 29.3 along c, with a harmonic mean of 14.7."]}, "run_times": {"this_property": ["r²SCAN single point with band energies, 4 runs (5 atoms, 576 k-points): from 15 s (bands at 87 k-points) to 48 s (bands at 320 k-points) on 4 vCPUs (AMD EPYC), summing to 1.9 min.", "r²SCAN single point with band energies (5 atoms, 576 k-points, bands at 525 k-points): 16 s on 16 vCPUs (AMD EPYC).", "BoltzTraP2, band interpolation and Boltzmann transport, 3 runs (5 atoms, 5 bands): from 5 s (87 irreducible k-points) to 6 s (525 irreducible k-points) on 4 vCPUs (Intel Xeon), summing to 17 s.", "Together these used 13 vCPU-minutes."]}}